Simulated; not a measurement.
{"series": "Core-level shifts of Ir in α-Al₂O₃", "what_changes": "its site, its partner and the charge", "about": "These values are gathered from the members' own records, and the series may have further members that aren't given here. A pair of members is compared in the methods that have both. The methods disagree on it if two put it in opposite orders, each by more than any stated margin, and it's otherwise too close to tell if one is within that margin. Signs are counted likewise. A percentage is null where the mean size is within the margin. Agreement between methods doesn't show that they're right.", "quantities": [{"quantity": "its Ir 4f shift, against the line of Ir_Al(0) in the same crystal, in eV", "methods_and_checks": ["Each is a ΔSCF shift in VASP, with a whole core hole, on r²SCAN's structure in a cell of 190 sites, and is positive for a higher binding energy. A small v is a vacancy. This method missed its lab check: r²SCAN's shifts of hosts' atoms were a mean 56% off those measured for the same bonds at surfaces, at interfaces and in films, mostly too large at charged defects and too small at neutral ones, and its shifts of guests were 89% off. That of Si–H in silicon had the wrong sign, and no metal's line was checked. Ir's PAW file holds its 5s and 5p shells frozen. It wasn't tested, but in our tests on gas molecules such files made W's and Pt's 4f shifts 31 and 4% larger than all-electron ΔSCF's in PySCF."], "members": [{"member": "Ir_i(+1)", "note": "The Ir has 6 O at 2.01 to 2.54 Å and 2 Al at 2.20 to 2.36 Å.", "r²SCAN": -1.3, "HSE06": -1.61, "PBEsol": -1.14}, {"member": "Ir_i(+3)", "note": "The Ir has 6 O at 1.98 to 2.08 Å and 2 Al at 2.26 to 2.56 Å. The added Ir has taken a site of Al, and the atom between the sites is the Al that it ousted. In the search for starts, the same atoms had a lower state as another defect, so this one is metastable.", "r²SCAN": 1.93, "HSE06": 1.91, "PBEsol": 1.87}, {"member": "Ir_i(-1)", "note": "The Ir has 3 O at 1.99 to 2.41 Å and 3 Al at 2.20 to 2.29 Å.", "r²SCAN": -3.86, "HSE06": -4.36, "PBEsol": -3.56}], "agreement": {"margin": 0.1, "all methods": {"on_each_member's_sign": {"agree": 3, "disagree": 0}, "on_each_pair's_order": {"agree": 3, "disagree": 0}}, "HSE06 against r²SCAN": {"on_each_member's_sign": {"agree": 3, "disagree": 0}, "on_each_pair's_order": {"agree": 3, "disagree": 0}, "mean_difference": -0.277, "mean_absolute_difference_as_percent_of_the_mean_size": 11.7, "mean_absolute_difference_in_changes_between_members_as_percent_of_their_mean_size": 8.3}, "PBEsol against r²SCAN": {"on_each_member's_sign": {"agree": 3, "disagree": 0}, "on_each_pair's_order": {"agree": 3, "disagree": 0}, "mean_difference": 0.133, "mean_absolute_difference_as_percent_of_the_mean_size": 7.3, "mean_absolute_difference_in_changes_between_members_as_percent_of_their_mean_size": 6.2}}}]}